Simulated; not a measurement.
{"solid": "V5P3", "about": "A crystal that was calculated as a possible film or rival in conductors' atomic layer deposition. It may be unstable, or no solid at these temperatures. It was relaxed from a database's structure, with no shaking. No other forms were searched, so this needn't be the lowest or the usual one.", "method": "Plane-wave PAW DFT, with no Hubbard U or spin–orbit coupling. rev-vdW-DF2 made the structures, and the other functionals are single points on those. Each energy had a search for lower electronic states, and is extrapolated to no smearing. optB88-vdW is close kin to rev-vdW-DF2, so their agreement shows little, and RPBE has no dispersion, which leaves layered and molecular crystals strained or unbound. Every functional's thermal terms come from rev-vdW-DF2's harmonic phonons (by phonopy), at a fixed volume, with no electronic, magnetic or configurational entropy. Melting, sublimation and other changes of phase are ignored.", "lab_check": "This sort of solid hasn't been checked against measurements here.", "formation_in_eV_an_atom": {"from": "solid V and black phosphorus", "static_energy": {"rev-vdW-DF2": -0.801, "r²SCAN+rVV10": -0.877, "optB88-vdW": -0.742, "RPBE": -0.783}, "agreement_on_that": "The methods agree on the sign, and range over 0.14 eV an atom, or 17% of their mean.", "enthalpy_at_298_K": {"rev-vdW-DF2": -0.797, "r²SCAN+rVV10": -0.873, "optB88-vdW": -0.738, "RPBE": -0.779}, "free_energy_at_200_°C": {"rev-vdW-DF2": -0.767, "r²SCAN+rVV10": -0.842, "optB88-vdW": -0.707, "RPBE": -0.748}, "free_energy_at_300_°C": {"rev-vdW-DF2": -0.76, "r²SCAN+rVV10": -0.836, "optB88-vdW": -0.7, "RPBE": -0.741}, "free_energy_at_400_°C": {"rev-vdW-DF2": -0.753, "r²SCAN+rVV10": -0.829, "optB88-vdW": -0.693, "RPBE": -0.734}}, "in_rev-vdW-DF2": {"space_group": "P6_3/mcm (193)", "volume_in_Å³_an_atom": 12.41, "shortest_distances_in_Å": {"P–P": 2.861, "P–V": 2.355, "V–V": 2.393}, "structure": {"cell": {"a_Å": 6.923, "b_Å": 6.923, "c_Å": 4.785, "alpha": 90.0, "beta": 90.0, "gamma": 120.0}, "fractional_positions": "V 0.3333 0.6667 0.0000; V 0.6667 0.3333 0.0000; V 0.6667 0.3333 0.5000; V 0.3333 0.6667 0.5000; V 0.7470 0.0000 0.7500; V 0.0000 0.7470 0.7500; V 0.2530 0.2530 0.7500; V 0.2530 0.0000 0.2500; V 0.0000 0.2530 0.2500; V 0.7470 0.7470 0.2500; P 0.3867 0.0000 0.7500; P 0.0000 0.3867 0.7500; P 0.6133 0.6133 0.7500; P 0.6133 0.0000 0.2500; P 0.0000 0.6133 0.2500; P 0.3867 0.3867 0.2500"}, "phonons": {"atoms_in_the_supercell": 48, "highest_in_cm⁻¹_with_no_LO–TO_splitting": 476, "zero_point_energy_in_eV_an_atom": 0.051, "entropy_at_298_K_in_J/K_a_mole_of_formula_units": 176.7}}, "run_times": ["rev-vdW-DF2 relaxation of a crystal (16 atoms): 44 s on 16 vCPUs (Intel Xeon).", "rev-vdW-DF2 single point, with a search for lower electronic states (16 atoms): 38 s on 16 vCPUs (Intel Xeon).", "r²SCAN+rVV10 single point, with a search for lower electronic states (16 atoms): 497 s on 16 vCPUs (Intel Xeon).", "optB88-vdW single point, with a search for lower electronic states (16 atoms): 36 s on 16 vCPUs (Intel Xeon).", "RPBE single point, with a search for lower electronic states (16 atoms): 36 s on 16 vCPUs (Intel Xeon).", "rev-vdW-DF2 forces for phonopy's finite displacements, in the DFT code (48 atoms): 139 s on 16 vCPUs (AMD EPYC)."]}